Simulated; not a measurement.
{"formula": "Y2Pt3Si2", "space_group": "Pbam", "property": "Bader charges", "method": {"name": "r²SCAN, with Bader's analysis of the density", "program": "our DFT code", "known_error": "In our tests on over 100 crystals, our DFT code's and VASP's mean charges of an element differed by 0.01 e in the median, and by about 0.3 e at most, in perchlorates, where our DFT code's match a calculation with all the electrons."}, "notes": ["A Bader charge is not an oxidation state: in a salt it's usually smaller, and in an alloy it also counts how the atoms share the space.", "Our own script averages the atoms' charges, and gives any maximum of the density on a bond between two like atoms of a non-metal or metalloid to those atoms.", "Electrons between the atoms, as in an electride, count as an atom's unless the density has a maximum there.", "The values leave out spin–orbit coupling."], "values": {"mean_charges_e": {"Y": 1.78, "Pt": -1.45, "Si": 0.39}, "mean_basin_volumes_Å3": {"Y": 14.0, "Pt": 23.3, "Si": 12.9}}, "structure": {"cell": {"a": 6.682, "b": 8.872, "c": 4.173}, "sites": [["Y", "4g", 0.1121, 0.3298, 0], ["Pt", "2a", 0, 0, 0], ["Pt", "4h", 0.1976, 0.5918, 0.5], ["Si", "4h", 0.0732, 0.8585, 0.5]], "relaxed_in": "r²SCAN", "starting_structure": "a guess, made by putting other elements into another crystal's structure, and relaxing or resizing it with learned potentials"}, "ground_state": {"method": "r²SCAN", "program": "our DFT code", "energy_above_hull_meV_per_atom": 0, "magnetic_order": "none"}, "run_times": {"this_property": ["Our DFT code, r²SCAN single point with Bader charges (14 atoms, 360 k-points): 19 s on 16 vCPUs (AMD EPYC)."]}}